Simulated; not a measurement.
{"material": "Pnma MoO₃(100) on R-3m Bi₂Te₃(0001)", "family": "junctions of semiconductors and insulators", "design": {"substrate": "Bi2Te3", "film": "MoO3", "fit": 1}, "method": "One abrupt interface between two stoichiometric slabs in vacuum, at 0 K, with the film strained to the substrate. Indices are on the axes of each space group's standard setting. Each crystal was relaxed beforehand in r²SCAN+rVV10 in VASP. The learned potential PET-MAD ranked its faces and endings, and with D3 chose the arrangement, and but for magnetic metals and some other magnets set the film's thinning and inner displacements and each slab's far face, which DFT holds as they are. r²SCAN+rVV10 in our DFT code (PAW, 480 eV, dipole correction) relaxed up to 6 Å on each side of the interface, and the same atoms of each slab alone, for up to three pairs of endings. The values are those of the pair with the highest work of separation less the cost of its two cuts, which is the potential's less what the bare slabs gain in DFT. Band edges are those of the unstrained bulk crystals in HSE06, plus any spin–orbit shift, lined up by the atoms' potentials in each slab's middle, and followed to the interface along any field there. The spin–orbit shifts of Bi₂Te₃ are HSE06's own, on that build. They're how far the whole zone's edges move, against the mean potential, when the coupling is turned on. The spin–orbit shifts of MoO₃ are from r²SCAN in VASP.", "check_against_measurements": {"summary": "The valence offsets were compared with published measurements on 103 pairs, whatever face was measured, and the conduction offsets on 40, many of them derived from measured gaps. They were 0.91 and 0.93 eV off (root mean square). Half of the valence offsets were within 0.38 eV, but 19 missed by over 1 eV, and the worst by 3.9 eV. Sorted afterwards, those with a face that is said to be made neutral by a partly filled plane, or with a warning of a field, did no better than predicting no change, and those with a gap of over 6 eV were about 1.2 eV off. The work and the dipole are unchecked. About a fifth of the library was added after this comparison: most of its magnets, ordered alloys and semimetals, every crystal of over 24 atoms, and those with Pr, Nd or a noble gas.", "properties": {"valence offset": {"bar": "missed, with a mean error in a change of 0.92 eV, against a bar of 0.35 and 1.76 for predicting no change", "least_change_taken_as_resolved": "0.95 eV"}, "conduction offset": {"bar": "missed, with a mean error in a change of 0.70 eV, against a bar of 0.35 and 1.42 for predicting no change", "least_change_taken_as_resolved": "0.95 eV"}}}, "known_limit": "Our DFT code often warns that a k-mesh, which is shifted off Γ, lacks the crystal's symmetry. For 107 bulk crystals with that warning, the HSE06 gaps were within 0.1 eV of VASP's. Its effect on the slabs is untested.", "warnings": ["Nothing tests how far the two crystals would react in time, or whether this interface could be grown. Other faces, endings or oxygen contents can give very different values."], "caution": "Some of these results are doubtful; see the notes after them.", "substrate": {"formula": "Bi2Te3", "space_group": "R-3m", "lattice_lengths_A": [4.393, 4.393, 31.582], "face": "(0001)", "cells_in_the_ending": 1, "outer_planes_before_relaxing": "Te, Bi at 1.7 Å", "on_the_relaxed_bare_face": "each element's outermost atom lies at a depth of 0.0 Å for Te and 1.7 Å for Bi", "hse06_gap_eV": 0.08, "r2scan_rvv10_gap_without_spin_orbit_coupling_eV": 0.72, "spin_orbit_coupling_included": true, "bare_ionisation_energy_eV": 5.29, "bare_electron_affinity_eV": 5.21}, "film": {"formula": "MoO3", "space_group": "Pnma", "lattice_lengths_A": [13.616, 3.687, 3.901], "face": "(100)", "cells_in_the_ending": 1, "outer_planes_before_relaxing": "O, MoO at 1.8 Å, O at 2.2 Å", "on_the_relaxed_bare_face": "each element's outermost atom lies at a depth of 0.0 Å for O and 1.7 Å for Mo", "note": "The lattice lengths are the unstrained crystal's, and the bare levels the strained film's.", "hse06_gap_eV": 3.2, "r2scan_rvv10_gap_without_spin_orbit_coupling_eV": 2.25, "spin_orbit_coupling_included": true, "bare_ionisation_energy_eV": 9.51, "bare_electron_affinity_eV": 6.3}, "fit": "6 cells of MoO₃(100) on 5 of Bi₂Te₃(0001), with [001] along [10-10], in 83.6 Å² and 219 atoms; the film is strained by −0.7% and −2.5% in the plane and +1.6% along its normal", "values": {"valence_offset_eV": -2.58, "conduction_offset_eV": 0.54, "work_of_separation_J_per_m2": 0.26, "shortest_distance_across_A": 3.28, "interface_dipole_eV": 1.63, "alignment": "straddling (type I), with the lower conduction edge in Bi₂Te₃ and the higher valence edge in Bi₂Te₃"}, "standard_errors": {"valence_offset_eV": 0.2, "conduction_offset_eV": 0.2, "interface_dipole_eV": 0.2}, "definitions": {"valence_offset_eV": "The film's valence edge less the substrate's.", "conduction_offset_eV": "The film's conduction edge less the substrate's.", "work_of_separation_J_per_m2": "The energy to part the interface into two relaxed slabs, with the film still strained.", "shortest_distance_across_A": "The shortest distance between an atom of the substrate and one of the film.", "interface_dipole_eV": "How far joining raises the film's levels against the substrate's, from where a common vacuum level puts them.", "standard_errors": "Rough allowances for tied endings, a field in a slab, charge in r²SCAN's bands or a semimetal's gap on the k-mesh. They aren't statistical, and leave out the method's own error."}, "search": ["the learned potential PET-MAD, with D3's dispersion, relaxed 32 placings, and has a work of separation of 0.40 J/m² for this one", "Bi₂Te₃ ends, before relaxing and in one cell of its face, in Te, Bi at 1.7 Å", "MoO₃ ends, before relaxing and in one cell of its face, in O, MoO at 1.8 Å, O at 2.2 Å"], "other_endings": [], "bonding": "shortest distance across 3.28 Å (O–Te, the film's atom first); contacts within 1.17 times their covalent radii and 0.7 Å of both atoms' shortest: none", "structure": {"cell_A": [[0.0, 7.609, 0.0], [-10.983, -3.805, 0.0], [0.0, 0.0, 64.8]], "symbols": "Te Bi Te Bi Te Te Bi Te Bi Te Te Bi Te Bi Te Te Bi Te Bi Te Te Bi Te Bi Te Te Bi Te Bi Te Te Bi Te Bi Te Te Bi Te Bi Te Te Bi Te Bi Te Te Bi Te Bi Te Te Bi Te Bi Te Te Bi Te Bi Te Te Bi Te Bi Te Te Bi Te Bi Te Te Bi Te Bi Te O Mo O O O O Mo O O Mo O O O O Mo O O Mo O O O O Mo O O Mo O O O O Mo O O Mo O O O O Mo O O Mo O O O O Mo O O Mo O O O O Mo O O Mo O O O O Mo O O Mo O O O O Mo O O Mo O O O O Mo O O Mo O O O O Mo O O Mo O O O O Mo O O Mo O O O O Mo O O Mo O O O O Mo O O Mo O O O O Mo O O Mo O O O O Mo O O Mo O O O O Mo O O Mo O O O O Mo O", "substrate_atoms": 75, "positions_from_the_learned_potential_A": [[-8.78, 0.0, 6.75], [-6.58, 1.27, 8.46], [-8.78, 2.54, 10.52], [-8.79, 0.0, 12.56], [-6.59, 1.27, 14.28], [-8.79, 2.54, 17.29], [-6.59, 3.8, 19.01], [-6.59, 1.27, 21.05], [-8.79, 2.54, 23.09], [-6.59, 3.8, 24.81], [-6.59, 1.27, 27.82], [-8.79, 2.54, 29.54], [-8.79, -0.0, 31.54], [-6.61, 1.24, 33.65], [-8.82, 2.52, 35.32], [-4.39, 0.0, 6.75], [-2.19, 1.27, 8.46], [-4.39, 2.54, 10.52], [-4.39, 0.0, 12.56], [-2.2, 1.27, 14.28], [-4.39, 2.54, 17.29], [-2.2, 3.8, 19.01], [-2.2, 1.27, 21.05], [-4.39, 2.54, 23.09], [-2.2, 3.8, 24.81], [-2.2, 1.27, 27.82], [-4.39, 2.54, 29.54], [-4.4, 0.01, 31.55], [-2.22, 1.25, 33.65], [-4.43, 2.53, 35.32], [-6.58, 3.81, 6.75], [-4.39, 5.08, 8.46], [-6.59, -1.26, 10.52], [-6.59, 3.8, 12.56], [-4.39, 5.07, 14.28], [-6.59, -1.27, 17.29], [-4.39, -0.0, 19.01], [-4.39, 5.07, 21.05], [-6.59, -1.27, 23.09], [-4.39, -0.0, 24.81], [-4.39, 5.07, 27.82], [-6.59, -1.27, 29.54], [-6.59, 3.81, 31.55], [-4.39, 5.05, 33.65], [-6.57, -1.28, 35.32], [-10.98, -3.8, 6.75], [-8.78, -2.53, 8.46], [-10.98, -1.26, 10.52], [-10.98, -3.8, 12.56], [-8.79, -2.54, 14.28], [-10.98, -1.27, 17.29], [-8.79, -0.0, 19.01], [-8.79, -2.54, 21.05], [-10.98, -1.27, 23.09], [-8.79, -0.0, 24.81], [-8.79, -2.54, 27.82], [-0.0, 2.54, 29.54], [-0.0, 0.02, 31.55], [-8.78, -2.56, 33.65], [-10.98, -1.26, 35.3], [-2.19, 3.81, 6.75], [-10.98, 1.27, 8.46], [-2.19, 6.34, 10.52], [-2.2, 3.8, 12.56], [-0.0, 5.07, 14.28], [-2.2, 6.34, 17.29], [-0.0, 7.61, 19.01], [-0.0, 5.07, 21.05], [-2.2, 6.34, 23.09], [-0.0, 7.61, 24.81], [-10.98, 1.27, 27.82], [-2.2, 6.34, 29.54], [-2.2, 3.8, 31.54], [-0.01, 5.06, 33.63], [-2.19, 6.33, 35.32], [-5.6, 0.85, 58.05], [-5.6, 0.96, 56.39], [-5.6, 2.7, 56.12], [-7.43, 0.71, 55.83], [-5.6, 4.56, 53.94], [-7.43, 2.57, 53.67], [-7.42, 4.31, 53.4], [-7.42, 4.42, 51.73], [-5.6, 2.51, 51.12], [-5.59, 2.4, 49.45], [-5.59, 4.46, 49.18], [-7.43, 2.65, 48.9], [-5.59, 2.63, 47.04], [-7.42, 0.82, 46.76], [-7.42, 2.88, 46.49], [-7.42, 2.77, 44.82], [-5.59, 0.87, 44.2], [-5.59, 0.96, 42.53], [-5.61, 2.69, 42.23], [-7.42, 0.7, 41.96], [-5.6, 4.53, 39.98], [-7.44, 2.56, 39.79], [-7.43, 4.29, 39.44], [-7.41, 4.31, 37.76], [-5.6, 4.65, 58.05], [-5.6, 4.77, 56.39], [-5.6, -1.1, 56.12], [-7.43, 4.51, 55.83], [-5.6, 0.75, 53.94], [-7.43, -1.23, 53.67], [-7.42, 0.5, 53.4], [-7.42, 0.61, 51.73], [-5.6, -1.3, 51.12], [-5.59, -1.41, 49.45], [-5.59, 0.66, 49.18], [-7.43, -1.16, 48.9], [-5.59, -1.17, 47.04], [-7.42, 4.62, 46.76], [-7.42, -0.92, 46.49], [-7.42, -1.03, 44.82], [-5.59, 4.67, 44.2], [-5.59, 4.76, 42.54], [-5.57, -1.11, 42.23], [-7.42, 4.54, 41.96], [-5.59, 0.74, 39.98], [-7.41, -1.24, 39.59], [-7.42, 0.51, 39.44], [-7.41, 0.73, 37.77], [-9.26, 0.85, 58.05], [-9.26, 0.96, 56.39], [-9.26, 2.7, 56.12], [-0.11, 4.51, 55.83], [-9.26, -3.05, 53.94], [-0.11, 6.38, 53.67], [-0.1, 0.5, 53.4], [-0.1, 0.61, 51.73], [-9.26, 2.51, 51.12], [-9.26, 2.4, 49.45], [-9.26, -3.15, 49.18], [-0.1, 6.45, 48.9], [-9.25, 2.63, 47.04], [-0.09, 4.62, 46.76], [-0.09, 6.69, 46.49], [-0.09, 6.58, 44.82], [-9.25, 0.87, 44.2], [-9.25, 0.95, 42.53], [-9.25, 2.69, 42.22], [-0.1, 4.51, 41.96], [-9.26, -3.05, 39.96], [-0.1, 6.37, 39.85], [-0.1, 0.47, 39.44], [-0.1, 0.41, 37.76], [-9.26, -2.96, 58.05], [-9.26, -2.84, 56.39], [-9.26, -1.1, 56.12], [-0.11, 0.71, 55.83], [-9.26, 0.75, 53.94], [-0.11, 2.57, 53.67], [-0.1, 4.31, 53.4], [-0.1, 4.42, 51.73], [-9.26, -1.3, 51.12], [-9.26, -1.41, 49.45], [-9.26, 0.66, 49.18], [-0.1, 2.65, 48.9], [-9.25, -1.17, 47.04], [-0.09, 0.82, 46.76], [-0.09, 2.88, 46.49], [-0.09, 2.77, 44.82], [-9.25, -2.94, 44.2], [-9.25, -2.85, 42.53], [-9.26, -1.11, 42.23], [-0.1, 0.73, 41.96], [-9.25, 0.71, 39.98], [-0.1, 2.57, 39.51], [-0.1, 4.33, 39.43], [-0.1, 4.63, 37.78], [-1.93, 4.65, 58.05], [-1.94, 4.77, 56.39], [-1.94, 6.51, 56.12], [-3.77, 4.51, 55.83], [-1.94, 0.75, 53.94], [-3.77, -1.23, 53.67], [-3.76, 0.5, 53.4], [-3.76, 0.61, 51.73], [-1.93, 6.31, 51.12], [-1.93, 6.2, 49.45], [-1.93, 0.66, 49.18], [-3.76, -1.16, 48.9], [-1.92, 6.44, 47.04], [-3.76, 4.62, 46.76], [-3.76, -0.92, 46.49], [-3.75, -1.03, 44.82], [-1.93, 4.67, 44.2], [-1.93, 4.76, 42.53], [-1.94, 6.5, 42.22], [-3.76, 4.49, 41.96], [-1.93, 0.76, 39.96], [-3.75, -1.24, 39.82], [-3.76, 0.47, 39.45], [-3.77, 0.45, 37.76], [-1.93, 0.85, 58.05], [-1.94, 0.96, 56.39], [-1.94, 2.7, 56.12], [-3.77, 0.71, 55.83], [-1.94, 4.56, 53.94], [-3.77, 2.57, 53.67], [-3.76, 4.31, 53.4], [-3.76, 4.42, 51.73], [-1.93, 2.51, 51.12], [-1.93, 2.4, 49.45], [-1.93, 4.46, 49.18], [-3.76, 2.65, 48.9], [-1.92, 2.63, 47.04], [-3.76, 0.82, 46.76], [-3.76, 2.88, 46.49], [-3.75, 2.77, 44.82], [-1.93, 0.87, 44.2], [-1.93, 0.96, 42.53], [-1.92, 2.69, 42.23], [-3.76, 0.74, 41.96], [-1.93, 4.51, 39.98], [-3.77, 2.56, 39.55], [-3.77, 4.32, 39.44], [-3.77, 4.58, 37.77]], "relaxed_positions_A": [[-8.78, 0.0, 6.75], [-6.58, 1.27, 8.46], [-8.78, 2.54, 10.52], [-8.79, 0.0, 12.56], [-6.59, 1.27, 14.28], [-8.79, 2.54, 17.29], [-6.59, 3.8, 19.01], [-6.59, 1.27, 21.05], [-8.79, 2.54, 23.09], [-6.59, 3.8, 24.81], [-6.59, 1.27, 27.82], [-8.79, 2.54, 29.54], [-8.79, -0.01, 31.55], [-6.6, 1.25, 33.63], [-8.81, 2.52, 35.33], [-4.39, 0.0, 6.75], [-2.19, 1.27, 8.46], [-4.39, 2.54, 10.52], [-4.39, 0.0, 12.56], [-2.2, 1.27, 14.28], [-4.39, 2.54, 17.29], [-2.2, 3.8, 19.01], [-2.2, 1.27, 21.05], [-4.39, 2.54, 23.09], [-2.2, 3.8, 24.81], [-2.2, 1.27, 27.82], [-4.39, 2.54, 29.54], [-4.39, 0.0, 31.56], [-2.2, 1.24, 33.63], [-4.41, 2.53, 35.31], [-6.58, 3.81, 6.75], [-4.39, 5.08, 8.46], [-6.59, -1.26, 10.52], [-6.59, 3.8, 12.56], [-4.39, 5.07, 14.28], [-6.59, -1.27, 17.29], [-4.39, 0.0, 19.01], [-4.39, 5.07, 21.05], [-6.59, -1.27, 23.09], [-4.39, 0.0, 24.81], [-4.39, 5.07, 27.82], [-6.59, -1.27, 29.54], [-6.59, 3.8, 31.56], [-4.38, 5.06, 33.63], [-6.56, -1.28, 35.32], [-10.98, -3.8, 6.75], [-8.78, -2.53, 8.46], [-10.98, -1.26, 10.52], [-10.98, -3.8, 12.56], [-8.79, -2.54, 14.28], [-10.98, -1.27, 17.29], [-8.79, 0.0, 19.01], [-8.79, -2.54, 21.05], [-10.98, -1.27, 23.09], [-8.79, 0.0, 24.81], [-8.79, -2.54, 27.82], [0.0, 2.54, 29.54], [0.0, 0.01, 31.56], [-8.78, -2.56, 33.63], [-10.98, -1.27, 35.31], [-2.19, 3.81, 6.75], [-10.98, 1.27, 8.46], [-2.19, 6.34, 10.52], [-2.2, 3.8, 12.56], [0.0, 5.07, 14.28], [-2.2, 6.34, 17.29], [0.0, 7.61, 19.01], [0.0, 5.07, 21.05], [-2.2, 6.34, 23.09], [0.0, 7.61, 24.81], [-10.98, 1.27, 27.82], [-2.2, 6.34, 29.54], [-2.2, 3.79, 31.55], [-0.0, 5.06, 33.63], [-2.18, 6.32, 35.33], [-5.6, 0.83, 58.02], [-5.6, 0.95, 56.36], [-5.6, 2.69, 56.09], [-7.43, 0.7, 55.8], [-5.6, 4.54, 53.91], [-7.43, 2.56, 53.64], [-7.42, 4.29, 53.37], [-7.42, 4.4, 51.7], [-5.59, 2.49, 51.09], [-5.59, 2.38, 49.42], [-5.59, 4.45, 49.15], [-7.42, 2.63, 48.87], [-5.58, 2.62, 47.01], [-7.42, 0.81, 46.72], [-7.42, 2.87, 46.46], [-7.41, 2.76, 44.79], [-5.59, 0.85, 44.16], [-5.59, 0.97, 42.5], [-5.61, 2.71, 42.23], [-7.42, 0.7, 41.95], [-5.59, 4.54, 40.08], [-7.43, 2.57, 39.85], [-7.42, 4.31, 39.53], [-7.41, 4.34, 37.85], [-5.6, 4.64, 58.02], [-5.6, 4.75, 56.36], [-5.6, -1.12, 56.09], [-7.43, 4.5, 55.8], [-5.6, 0.74, 53.91], [-7.43, -1.25, 53.64], [-7.42, 0.49, 53.37], [-7.42, 0.6, 51.7], [-5.59, -1.31, 51.09], [-5.59, -1.42, 49.42], [-5.59, 0.64, 49.15], [-7.42, -1.17, 48.87], [-5.58, -1.19, 47.01], [-7.42, 4.61, 46.72], [-7.42, -0.93, 46.46], [-7.41, -1.05, 44.79], [-5.59, 4.66, 44.16], [-5.59, 4.77, 42.5], [-5.57, -1.1, 42.23], [-7.42, 4.54, 41.95], [-5.59, 0.74, 40.08], [-7.41, -1.24, 39.7], [-7.42, 0.53, 39.53], [-7.41, 0.72, 37.86], [-9.26, 0.83, 58.02], [-9.26, 0.95, 56.36], [-9.26, 2.69, 56.09], [-0.11, 4.5, 55.8], [-9.26, -3.07, 53.91], [-0.11, 6.36, 53.64], [-0.1, 0.49, 53.37], [-0.1, 0.6, 51.7], [-9.26, 2.49, 51.09], [-9.26, 2.38, 49.42], [-9.26, -3.16, 49.15], [-0.1, 6.44, 48.87], [-9.25, 2.62, 47.01], [-0.09, 4.61, 46.72], [-0.09, 6.68, 46.46], [-0.09, 6.56, 44.79], [-9.25, 0.85, 44.16], [-9.25, 0.97, 42.5], [-9.24, 2.71, 42.23], [-0.1, 4.51, 41.94], [-9.25, -3.05, 40.06], [-0.1, 6.38, 39.9], [-0.1, 0.49, 39.52], [-0.09, 0.44, 37.84], [-9.26, -2.97, 58.02], [-9.26, -2.86, 56.36], [-9.26, -1.12, 56.09], [-0.11, 0.7, 55.8], [-9.26, 0.74, 53.91], [-0.11, 2.56, 53.64], [-0.1, 4.29, 53.37], [-0.1, 4.4, 51.7], [-9.26, -1.31, 51.09], [-9.26, -1.42, 49.42], [-9.26, 0.64, 49.15], [-0.1, 2.63, 48.87], [-9.25, -1.19, 47.01], [-0.09, 0.81, 46.72], [-0.09, 2.87, 46.46], [-0.09, 2.76, 44.79], [-9.25, -2.95, 44.16], [-9.25, -2.84, 42.5], [-9.26, -1.1, 42.23], [-0.1, 0.73, 41.94], [-9.25, 0.72, 40.08], [-0.1, 2.57, 39.61], [-0.1, 4.34, 39.52], [-0.1, 4.61, 37.87], [-1.93, 4.64, 58.02], [-1.93, 4.75, 56.36], [-1.94, 6.49, 56.09], [-3.77, 4.5, 55.8], [-1.94, 0.74, 53.91], [-3.77, -1.25, 53.64], [-3.76, 0.49, 53.37], [-3.76, 0.6, 51.7], [-1.93, 6.3, 51.09], [-1.93, 6.19, 49.42], [-1.93, 0.64, 49.15], [-3.76, -1.17, 48.87], [-1.92, 6.42, 47.01], [-3.76, 4.61, 46.72], [-3.75, -0.93, 46.46], [-3.75, -1.05, 44.79], [-1.93, 4.66, 44.16], [-1.93, 4.77, 42.5], [-1.94, 6.51, 42.23], [-3.76, 4.5, 41.95], [-1.93, 0.76, 40.06], [-3.75, -1.23, 39.88], [-3.76, 0.5, 39.53], [-3.77, 0.49, 37.85], [-1.93, 0.83, 58.02], [-1.93, 0.95, 56.36], [-1.94, 2.69, 56.09], [-3.77, 0.7, 55.8], [-1.94, 4.54, 53.91], [-3.77, 2.56, 53.64], [-3.76, 4.29, 53.37], [-3.76, 4.4, 51.7], [-1.93, 2.49, 51.09], [-1.93, 2.38, 49.42], [-1.93, 4.45, 49.15], [-3.76, 2.63, 48.87], [-1.92, 2.62, 47.01], [-3.76, 0.81, 46.72], [-3.75, 2.87, 46.46], [-3.75, 2.76, 44.79], [-1.93, 0.85, 44.16], [-1.93, 0.97, 42.5], [-1.92, 2.71, 42.23], [-3.76, 0.74, 41.95], [-1.93, 4.53, 40.08], [-3.77, 2.57, 39.66], [-3.76, 4.34, 39.53], [-3.77, 4.57, 37.87]], "largest_force_eV_per_A": 0.057}, "notes_on_the_results": {"warnings": ["Spin–orbit coupling may close or invert Bi₂Te₃'s gap, so its edges may be out by a few tenths of an eV.", "In r²SCAN's narrower gaps the two crystals' bands overlap, so charge that passes between them may make the offsets too small.", "The comparison with measurements had no search of the whole zone, and took every spin–orbit shift from r²SCAN, so it doesn't test how the edges of Bi₂Te₃ are found here."]}, "run_times": ["structure search with the learned potential PET-MAD and D3 (219 atoms): 338 s on 16 vCPUs (AMD EPYC).", "r²SCAN+rVV10 potentials and edges of a bulk crystal in our DFT code, 2 runs (5 to 16 atoms): 6 to 7 s each on 16 vCPUs (AMD EPYC).", "HSE06 band edges of a bulk crystal in our DFT code, 2 runs (5 to 16 atoms): 10 to 13 s each on 16 vCPUs (AMD EPYC, Intel Xeon).", "r²SCAN+rVV10 relaxation of a slab in our DFT code, 3 runs (75 to 219 atoms): 48 to 1,095 s each on 16 vCPUs (AMD EPYC, Intel Xeon).", "r²SCAN+rVV10 single point of a slab in our DFT code, 3 runs (75 to 219 atoms): 86 to 388 s each on 16 vCPUs (AMD EPYC).", "HSE06 band edges of Bi₂Te₃, at listed points and over the zone, in our DFT code (5 atoms): 14 s on 16 vCPUs (AMD EPYC).", "HSE06 band edges of Bi₂Te₃ over the zone, without and with spin–orbit coupling, each started from r²SCAN, in our DFT code (5 atoms): 174 s on 16 vCPUs (Intel Xeon).", "HSE06 band edges of MoO₃, at listed points and over the zone, in our DFT code (16 atoms): 18 s on 16 vCPUs (Intel Xeon)."]}